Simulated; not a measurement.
{"series": "Guests at the Σ5 (001) twist boundary of Rh (fcc)", "what_changes": "the guest", "about": "These values are gathered from the members' own records, and the series may have further members that aren't given here. A pair of members is compared in the methods that have both. The methods disagree on it if two put it in opposite orders, each by more than any stated margin, and it's otherwise too close to tell if one is within that margin. Signs are counted likewise. A percentage is null where the mean size is within the margin. Agreement between methods doesn't show that they're right.", "quantities": [{"quantity": "segregation energy, in eV: the guest's lowest form at the boundary less its lowest in the bulk, so negative where it's bound", "methods_and_checks": [{"for": ["H", "B", "C", "N", "O", "F", "Mg", "Al", "Si", "P", "S", "Cl", "Ti", "Ni", "Cu", "Zn", "Ge", "Zr", "Nb", "Mo", "Ru", "Pd", "Ag", "In", "Sn", "Hf", "Ta", "W", "Re"], "about": "r²SCAN relaxations, from a learned potential's search, with the other methods as single points on those structures, scaled to their own lattices. They're at 0 K, with one guest in a small periodic cell. In our tests on 14 cases in metals, twice the area moved the lowest segregation energy by 0.04 eV on average (6% of the mean size, and at most 0.20 eV), and the change in the work of separation by 0.05 eV on average (5% of the mean size, and at most 0.39 eV). Harder searches on other potentials found a form over 0.05 eV lower, in the bulk or at the boundary, in none of 40 random cases, and on the faces in 1 of 40. This sort missed its lab check, of segregation energies in metals. Differences between guests' enthalpies in one metal were off by 0.43 eV, or 139% of their measured size. The median of three of our higher-energy boundaries stood for a polycrystal. Ours is the lowest site's energy at 0 K, while a measurement is made hot, and averages over many sites."}, {"for": ["Cr", "Mn", "Co"], "about": "r²SCAN relaxations, from a learned potential's search, with the other methods as single points on those structures, scaled to their own lattices. They're at 0 K, with one guest in a small periodic cell. In our tests on 14 cases in metals, twice the area moved the lowest segregation energy by 0.04 eV on average (6% of the mean size, and at most 0.20 eV), and the change in the work of separation by 0.05 eV on average (5% of the mean size, and at most 0.39 eV). Harder searches on other potentials found a form over 0.05 eV lower, in the bulk or at the boundary, in none of 40 random cases, and on the faces in 1 of 40. This sort missed its lab check, of segregation energies in metals. Differences between guests' enthalpies in one metal were off by 0.43 eV, or 139% of their measured size. The median of three of our higher-energy boundaries stood for a polycrystal. Ours is the lowest site's energy at 0 K, while a measurement is made hot, and averages over many sites."}], "members": [{"member": "H", "r²SCAN": -0.28, "PBEsol": -0.26, "RPBE": -0.23}, {"member": "B", "r²SCAN": -0.96, "PBEsol": -1.1, "RPBE": -0.84}, {"member": "C", "r²SCAN": -0.58, "PBEsol": -0.63, "RPBE": -0.46}, {"member": "N", "r²SCAN": -1.03, "PBEsol": -0.96, "RPBE": -0.93}, {"member": "O", "r²SCAN": -1.34, "PBEsol": -1.49, "RPBE": -1.27}, {"member": "F", "r²SCAN": -1.37, "PBEsol": -1.35, "RPBE": -1.26}, {"member": "Mg", "r²SCAN": -0.42, "PBEsol": -0.49, "RPBE": -0.44}, {"member": "Al", "r²SCAN": -0.13, "PBEsol": -0.2, "RPBE": -0.14}, {"member": "Si", "r²SCAN": -0.56, "PBEsol": -0.57, "RPBE": -0.54}, {"member": "P", "r²SCAN": -1.27, "PBEsol": -1.17, "RPBE": -1.29}, {"member": "S", "r²SCAN": -1.37, "PBEsol": -1.34, "RPBE": -1.22}, {"member": "Cl", "r²SCAN": -1.54, "PBEsol": -1.49, "RPBE": -1.39}, {"member": "Ti", "r²SCAN": -0.16, "PBEsol": -0.16, "RPBE": -0.14}, {"member": "Cr", "r²SCAN": -0.08, "PBEsol": -0.12, "RPBE": -0.09}, {"member": "Mn", "r²SCAN": -0.17, "RPBE": -0.08}, {"member": "Co", "r²SCAN": -0.15, "PBEsol": -0.14, "RPBE": -0.11}, {"member": "Ni", "r²SCAN": -0.15, "PBEsol": -0.18, "RPBE": -0.15}, {"member": "Cu", "r²SCAN": -0.21, "PBEsol": -0.24, "RPBE": -0.2}, {"member": "Zn", "r²SCAN": -0.21, "PBEsol": -0.26, "RPBE": -0.21}, {"member": "Ge", "r²SCAN": -0.56, "PBEsol": -0.58, "RPBE": -0.52}, {"member": "Zr", "r²SCAN": -0.54, "PBEsol": -0.62, "RPBE": -0.5}, {"member": "Nb", "r²SCAN": -0.19, "PBEsol": -0.2, "RPBE": -0.17}, {"member": "Mo", "r²SCAN": -0.16, "PBEsol": -0.17, "RPBE": -0.15}, {"member": "Ru", "r²SCAN": -0.07, "PBEsol": -0.07, "RPBE": -0.07}, {"member": "Pd", "r²SCAN": -0.38, "PBEsol": -0.36, "RPBE": -0.35}, {"member": "Ag", "r²SCAN": -0.71, "PBEsol": -0.69, "RPBE": -0.67}, {"member": "In", "r²SCAN": -0.66, "PBEsol": -0.72, "RPBE": -0.64}, {"member": "Sn", "r²SCAN": -0.54, "PBEsol": -0.61, "RPBE": -0.52}, {"member": "Hf", "r²SCAN": -0.43, "PBEsol": -0.53, "RPBE": -0.44}, {"member": "Ta", "r²SCAN": -0.19, "PBEsol": -0.19, "RPBE": -0.17}, {"member": "W", "r²SCAN": -0.17, "PBEsol": -0.18, "RPBE": -0.16}, {"member": "Re", "r²SCAN": -0.15, "PBEsol": -0.15, "RPBE": -0.13}], "agreement": {"margin": 0.05, "RPBE against r²SCAN": {"on_each_member's_sign": {"agree": 32, "disagree": 0}, "on_each_pair's_order": {"agree": 405, "disagree": 1, "too_close_to_tell": 90}, "mean_difference": 0.0391, "mean_absolute_difference_as_percent_of_the_mean_size": 8.3, "mean_absolute_difference_in_changes_between_members_as_percent_of_their_mean_size": 11.0}, "PBEsol against r²SCAN": {"on_each_member's_sign": {"agree": 31, "disagree": 0}, "on_each_pair's_order": {"agree": 388, "disagree": 1, "too_close_to_tell": 76}, "mean_difference": -0.0213, "mean_absolute_difference_as_percent_of_the_mean_size": 8.1, "mean_absolute_difference_in_changes_between_members_as_percent_of_their_mean_size": 12.7}}}, {"quantity": "change in the ideal work of separation, in eV for each guest, when the boundary is parted into two free faces, with the guest in its lowest form on or just under either face", "methods_and_checks": [{"for": ["H", "B", "C", "N", "O", "F", "Mg", "Al", "Si", "P", "S", "Cl", "Ti", "Ni", "Cu", "Zn", "Ge", "Zr", "Nb", "Mo", "Ru", "Pd", "Ag", "In", "Sn", "Hf", "Ta", "W", "Re"], "about": "r²SCAN relaxations, from a learned potential's search, with the other methods as single points on those structures, scaled to their own lattices. They're at 0 K, with one guest in a small periodic cell. In our tests on 14 cases in metals, twice the area moved the lowest segregation energy by 0.04 eV on average (6% of the mean size, and at most 0.20 eV), and the change in the work of separation by 0.05 eV on average (5% of the mean size, and at most 0.39 eV). Harder searches on other potentials found a form over 0.05 eV lower, in the bulk or at the boundary, in none of 40 random cases, and on the faces in 1 of 40. This sort passed its lab check, of the sign of a guest's effect on cohesion in metals. Most of those measurements are loose, and the size of the change is unchecked."}, {"for": ["Cr", "Mn", "Co"], "about": "r²SCAN relaxations, from a learned potential's search, with the other methods as single points on those structures, scaled to their own lattices. They're at 0 K, with one guest in a small periodic cell. In our tests on 14 cases in metals, twice the area moved the lowest segregation energy by 0.04 eV on average (6% of the mean size, and at most 0.20 eV), and the change in the work of separation by 0.05 eV on average (5% of the mean size, and at most 0.39 eV). Harder searches on other potentials found a form over 0.05 eV lower, in the bulk or at the boundary, in none of 40 random cases, and on the faces in 1 of 40. This sort passed its lab check, of the sign of a guest's effect on cohesion in metals. Most of those measurements are loose, and the size of the change is unchecked."}], "members": [{"member": "H", "r²SCAN": -0.6, "PBEsol": -0.51, "RPBE": -0.51}, {"member": "B", "r²SCAN": -0.31, "PBEsol": -0.18, "RPBE": -0.17}, {"member": "C", "r²SCAN": -1.03, "PBEsol": -0.97, "RPBE": -0.93}, {"member": "N", "r²SCAN": -1.33, "PBEsol": -1.45, "RPBE": -1.24}, {"member": "O", "r²SCAN": -1.9, "PBEsol": -2.07, "RPBE": -1.88}, {"member": "F", "r²SCAN": -2.6, "PBEsol": -2.85, "RPBE": -2.61}, {"member": "Mg", "r²SCAN": -0.37, "PBEsol": -0.48, "RPBE": -0.22}, {"member": "Al", "r²SCAN": -0.03, "PBEsol": -0.05, "RPBE": 0.0}, {"member": "Si", "r²SCAN": -0.19, "PBEsol": -0.08, "RPBE": -0.06}, {"member": "P", "r²SCAN": -1.44, "PBEsol": -1.36, "RPBE": -1.2}, {"member": "S", "r²SCAN": -2.73, "PBEsol": -2.72, "RPBE": -2.57}, {"member": "Cl", "r²SCAN": -3.73, "PBEsol": -3.68, "RPBE": -3.52}, {"member": "Ti", "r²SCAN": -0.2, "PBEsol": -0.17, "RPBE": -0.18}, {"member": "Cr", "r²SCAN": -0.14, "PBEsol": -0.14, "RPBE": -0.14}, {"member": "Mn", "r²SCAN": -0.15, "RPBE": -0.02}, {"member": "Co", "r²SCAN": -0.04, "PBEsol": 0.04, "RPBE": 0.0}, {"member": "Ni", "r²SCAN": -0.02, "PBEsol": -0.07, "RPBE": -0.05}, {"member": "Cu", "r²SCAN": -0.3, "PBEsol": -0.32, "RPBE": -0.3}, {"member": "Zn", "r²SCAN": -0.38, "PBEsol": -0.43, "RPBE": -0.37}, {"member": "Ge", "r²SCAN": -0.66, "PBEsol": -0.61, "RPBE": -0.56}, {"member": "Zr", "r²SCAN": 0.11, "PBEsol": 0.05, "RPBE": 0.27}, {"member": "Nb", "r²SCAN": -0.23, "PBEsol": -0.19, "RPBE": -0.21}, {"member": "Mo", "r²SCAN": -0.21, "PBEsol": -0.18, "RPBE": -0.19}, {"member": "Ru", "r²SCAN": -0.05, "PBEsol": -0.04, "RPBE": -0.04}, {"member": "Pd", "r²SCAN": -0.26, "PBEsol": -0.25, "RPBE": -0.25}, {"member": "Ag", "r²SCAN": -0.65, "PBEsol": -0.64, "RPBE": -0.64}, {"member": "In", "r²SCAN": -0.79, "PBEsol": -0.86, "RPBE": -0.7}, {"member": "Sn", "r²SCAN": -0.95, "PBEsol": -0.99, "RPBE": -0.81}, {"member": "Hf", "r²SCAN": 0.06, "PBEsol": 0.2, "RPBE": 0.11}, {"member": "Ta", "r²SCAN": -0.24, "PBEsol": -0.2, "RPBE": -0.21}, {"member": "W", "r²SCAN": -0.24, "PBEsol": -0.21, "RPBE": -0.22}, {"member": "Re", "r²SCAN": -0.18, "PBEsol": -0.15, "RPBE": -0.16}], "agreement": {"margin": 0.05, "RPBE against r²SCAN": {"on_each_member's_sign": {"agree": 27, "disagree": 0, "too_close_to_tell": 5}, "on_each_pair's_order": {"agree": 427, "disagree": 1, "too_close_to_tell": 68}, "mean_difference": 0.0688, "mean_absolute_difference_as_percent_of_the_mean_size": 10.3, "mean_absolute_difference_in_changes_between_members_as_percent_of_their_mean_size": 9.0}, "PBEsol against r²SCAN": {"on_each_member's_sign": {"agree": 26, "disagree": 0, "too_close_to_tell": 5}, "on_each_pair's_order": {"agree": 408, "disagree": 2, "too_close_to_tell": 55}, "mean_difference": 0.00226, "mean_absolute_difference_as_percent_of_the_mean_size": 9.1, "mean_absolute_difference_in_changes_between_members_as_percent_of_their_mean_size": 10.6}}}]}